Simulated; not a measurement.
{"material": "Pm-3m FeNi₃(111) on Fm-3m Mg₂Sn(111)", "family": "metals on semiconductors and insulators", "design": {"substrate": "Mg2Sn", "film": "FeNi3", "fit": 1}, "method": "One abrupt interface between two stoichiometric slabs in vacuum, at 0 K, with the film strained to the substrate. Indices are on the axes of each space group's standard setting. Each crystal was relaxed beforehand in r²SCAN+rVV10 in VASP. The learned potential PET-MAD ranked its faces and endings, and with D3 chose the arrangement, and but for magnetic metals and some other magnets set the film's thinning and inner displacements and each slab's far face, which DFT holds as they are. r²SCAN+rVV10 in our DFT code (PAW, 480 eV, dipole correction) relaxed up to 6 Å on each side of the interface, and the same atoms of each slab alone, for up to three pairs of endings. The values are those of the pair with the highest work of separation less the cost of its two cuts, which is the potential's less what the bare slabs gain in DFT. Band edges are those of the unstrained bulk crystals in HSE06, plus any spin–orbit shift from r²SCAN in VASP, lined up by the atoms' potentials in each slab's middle, and followed to the interface along any field there.", "check_against_measurements": {"summary": "The barriers were compared with published measurements on 249 pairs, whatever face was measured and with a pair's two barriers related by its measured gap, and were 0.45 eV off for electrons and 0.53 for holes (root mean square), with the largest misses on wide gaps. Their differences between two substrates under one metal beat predicting none, though for electrons only narrowly without the gaps of over 5 eV, but those between two metals on one substrate didn't: they were 0.44 eV off against 0.38, though 70% of those measured at 0.2 eV or more had the right sign. The works were compared with those of 62 pairs, mostly from liquid drops on ceramics or glass and then raised by 28% (the median by which the solid metals' calculated surface energies exceed their liquids' measured surface tensions), and were 0.76 J/m² too high on average, most of all on nitrides, SiC and diamond, and their differences were worse than predicting none (1.04 against 0.54 J/m²). The dipole is unchecked. Where two metals' barriers were calculated to differ by 0.65 eV or more, the measured difference was typically a third of that, so a ranking of metals is the calculation's, and may not hold in real contacts. The 25 electron barriers that were calculated at 0.6 eV or less, with 1.5 eV or more for holes, were 0.5 eV too low on average. About a fifth of the library was added after this comparison: most of its magnets, ordered alloys and semimetals, every crystal of over 24 atoms, and those with Pr, Nd or a noble gas. Eleven electron barriers with those metals, seven of them Cr's, were then 0.77 eV off, or 0.43 without Cr on BN, which was 2.2 eV too low. Three more were stopped unfinished.", "properties": {"electron barrier": {"bar": "missed, with an error in a change of substrate of 0.63 eV, against a bar of 0.40 and 1.31 for predicting no change", "least_change_taken_as_resolved": "0.65 eV"}, "hole barrier": {"bar": "missed, with an error in a change of substrate of 0.80 eV, against a bar of 0.40 and 1.71 for predicting no change", "least_change_taken_as_resolved": "0.8 eV"}}, "failed": {"a barrier's change between two metals on one substrate": "an error of 0.44 eV, against a bar of 0.40 and 0.38 for predicting no change", "work of separation": "an error in a change of 1.04 J/m², against a bar of 0.45 and 0.54 for predicting no change"}}, "known_limit": "Against measurements of liquid metals on crystals with a gap, this method's works of separation did worse than predicting no change. They are those of ideal, clean faces, and can be many times the measured ones, above all on diamond, SiC and nitrides. Our DFT code often warns that a k-mesh, which is shifted off Γ, lacks the crystal's symmetry. For 107 bulk crystals with that warning, the HSE06 gaps were within 0.1 eV of VASP's. Its effect on the slabs is untested.", "warnings": ["Nothing tests how far the two crystals would react in time, or whether this interface could be grown. Other faces, endings or oxygen contents can give very different values."], "caution": "Some of these results are doubtful; see the notes after them.", "substrate": {"formula": "Mg2Sn", "space_group": "Fm-3m", "lattice_lengths_A": [6.737, 6.737, 6.737], "face": "(111)", "cells_in_the_ending": 1, "outer_planes_before_relaxing": "Mg, Sn at 1.0 Å, Mg at 1.9 Å", "on_the_relaxed_bare_face": "each element's outermost atom lies at a depth of 0.0 Å for Mg and 0.6 Å for Sn", "hse06_gap_eV": 0.04, "r2scan_rvv10_gap_without_spin_orbit_coupling_eV": 0.2, "spin_orbit_coupling_included": true, "bare_ionisation_energy_eV": 3.22, "bare_electron_affinity_eV": 3.18}, "film": {"formula": "FeNi3", "space_group": "Pm-3m", "lattice_lengths_A": [3.505, 3.505, 3.505], "face": "(111)", "cells_in_the_ending": 1, "outer_planes_before_relaxing": "FeNi₃, FeNi₃ at 2.0 Å", "on_the_relaxed_bare_face": "each element's outermost atom lies at a depth of 0.0 Å for Fe and 0.0 Å for Ni", "note": "The lattice lengths are the unstrained crystal's, and the bare levels the strained film's.", "bare_work_function_eV": 5.28}, "fit": "1 cell of FeNi₃(111) on 1 of Mg₂Sn(111), with [1-10] along [10-1], in 19.7 Å² and 42 atoms; the film is strained by −3.9% and −3.9% in the plane and +4.3% along its normal", "values": {"electron_barrier_eV": -0.14, "hole_barrier_eV": 0.18, "work_of_separation_J_per_m2": 2.14, "shortest_distance_across_A": 2.54, "interface_dipole_eV": 2.25}, "standard_errors": {"electron_barrier_eV": 0.2, "hole_barrier_eV": 0.2, "interface_dipole_eV": 0.2}, "definitions": {"electron_barrier_eV": "The substrate's conduction edge less the Fermi level.", "hole_barrier_eV": "The Fermi level less the substrate's valence edge.", "work_of_separation_J_per_m2": "The energy to part the interface into two relaxed slabs, with the film still strained.", "shortest_distance_across_A": "The shortest distance between an atom of the substrate and one of the film.", "interface_dipole_eV": "How far joining raises the film's levels against the substrate's, from where a common vacuum level puts them.", "standard_errors": "Rough allowances for tied endings, a field in a slab, charge in r²SCAN's bands or a semimetal's gap on the k-mesh. They aren't statistical, and leave out the method's own error."}, "search": ["the learned potential PET-MAD, with D3's dispersion, relaxed 32 placings, and has a work of separation of 2.32 J/m² for this one", "Mg₂Sn ends, before relaxing and in one cell of its face, in Mg, Sn at 1.0 Å, Mg at 1.9 Å", "FeNi₃ ends, before relaxing and in one cell of its face, in FeNi₃, FeNi₃ at 2.0 Å", "the potential has no spin, and was given Cr in place of Fe", "in the search, ferromagnetic FeNi₃ kept its bulk's structure throughout"], "other_endings": [], "bonding": "shortest distance across 2.54 Å (Ni–Mg, the film's atom first); contacts within 1.17 times their covalent radii and 0.7 Å of both atoms' shortest: Ni–Mg 15.3 per nm² at 2.54–2.55 Å, Ni–Sn 15.3 per nm² at 2.78 Å", "structure": {"cell_A": [[4.764, 0.0, 0.0], [-2.382, 4.126, 0.0], [0.0, 0.0, 48.0]], "symbols": "Mg Sn Mg Mg Sn Mg Mg Sn Mg Mg Sn Mg Mg Sn Mg Mg Sn Mg Fe Ni Ni Ni Fe Ni Ni Ni Fe Ni Ni Ni Fe Ni Ni Ni Fe Ni Ni Ni Fe Ni Ni Ni", "substrate_atoms": 18, "positions_from_the_learned_potential_A": [[-2.38, 4.13, 7.4], [2.38, 1.37, 8.05], [0.0, 2.75, 9.13], [2.39, 1.37, 11.02], [0.0, 2.75, 12.02], [0.0, 0.0, 13.0], [0.0, 2.75, 14.94], [0.0, 0.0, 15.91], [2.38, 1.38, 16.89], [0.0, 0.0, 18.83], [2.38, 1.38, 19.8], [0.0, 2.75, 20.78], [2.38, 1.38, 22.72], [-0.0, 2.75, 23.69], [-0.0, 0.01, 24.69], [-0.02, 2.79, 26.55], [-0.02, 0.05, 27.69], [2.36, 1.42, 27.96], [-0.02, 0.04, 40.6], [-1.21, 2.1, 40.6], [1.17, 2.1, 40.6], [2.36, 0.04, 40.6], [2.36, 1.41, 38.49], [1.17, 3.47, 38.49], [-1.21, 3.47, 38.49], [-0.02, 1.41, 38.49], [-0.02, 2.79, 36.38], [1.17, 0.72, 36.38], [3.56, 0.72, 36.38], [2.36, 2.79, 36.38], [-0.02, 0.04, 34.27], [-1.21, 2.1, 34.27], [1.17, 2.1, 34.27], [2.36, 0.04, 34.27], [2.36, 1.41, 32.17], [1.17, 3.47, 32.17], [-1.21, 3.47, 32.17], [-0.02, 1.41, 32.17], [-0.02, 2.79, 30.06], [1.17, 0.72, 30.06], [3.56, 0.72, 30.06], [2.36, 2.79, 30.06]], "relaxed_positions_A": [[-2.38, 4.13, 7.4], [2.38, 1.37, 8.05], [0.0, 2.75, 9.13], [2.39, 1.37, 11.02], [0.0, 2.75, 12.02], [0.0, 0.0, 13.0], [0.0, 2.75, 14.94], [0.0, 0.0, 15.91], [2.38, 1.38, 16.89], [0.0, 0.0, 18.83], [2.38, 1.38, 19.8], [0.0, 2.75, 20.78], [2.38, 1.38, 22.72], [0.0, 2.75, 23.69], [-0.0, 0.01, 24.7], [-0.02, 2.79, 26.53], [-0.02, 0.04, 27.72], [2.36, 1.41, 28.01], [-0.02, 0.04, 40.53], [-1.22, 2.1, 40.53], [1.17, 2.1, 40.53], [2.36, 0.04, 40.53], [2.36, 1.42, 38.42], [1.17, 3.48, 38.42], [-1.22, 3.48, 38.42], [-0.02, 1.42, 38.42], [-0.02, 2.79, 36.31], [1.17, 0.73, 36.31], [3.55, 0.73, 36.31], [2.36, 2.79, 36.31], [-0.02, 0.04, 34.25], [-1.21, 2.1, 34.25], [1.17, 2.1, 34.25], [2.36, 0.04, 34.25], [2.37, 1.41, 32.13], [1.17, 3.47, 32.2], [-1.2, 3.47, 32.2], [-0.01, 1.41, 32.2], [-0.01, 2.78, 30.09], [1.17, 0.71, 30.15], [3.57, 0.71, 30.14], [2.37, 2.8, 30.15]], "largest_force_eV_per_A": 0.032}, "notes_on_the_results": {"warnings": ["r²SCAN all but closes Mg₂Sn's gap, so its edges are less sure.", "The Fermi level has reached r²SCAN's own conduction band, whose carriers hold it back, so the barriers are less sure. The edges are read just behind the relaxed atoms.", "A negative barrier's size isn't reliable, since the edges were corrected after the charge had settled, and the k-mesh misses the band's extremum. It means that there is little or no barrier, and that the other is about the gap."]}, "run_times": ["structure search with the learned potential PET-MAD and D3 (42 atoms): 66 s on 16 vCPUs (Intel Xeon).", "r²SCAN+rVV10 potentials and edges of a bulk crystal in our DFT code (3 atoms): 4 s on 16 vCPUs (AMD EPYC).", "HSE06 band edges of a bulk crystal in our DFT code (3 atoms): 6 s on 16 vCPUs (AMD EPYC).", "r²SCAN+rVV10 relaxation of a slab in our DFT code, 3 runs (18 to 42 atoms): 34 to 417 s each on 16 vCPUs (Intel Xeon).", "r²SCAN+rVV10 single point of a slab in our DFT code, 3 runs (18 to 42 atoms): 52 to 454 s each on 16 vCPUs (Intel Xeon)."]}